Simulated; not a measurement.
{"property": "nucleation of a metal on a surface: a small cluster, flat against heaped", "metal": "Ru", "atoms": 6, "substrate": "Ti(0001)", "series": ["Ru clusters on Ti(0001), by the number of atoms", "Clusters of 6 atoms on Ti(0001), by the metal", "Clusters of 6 Ru atoms, by the substrate"], "slab": "The slab was cut from the bulk crystal, and its lowest 32 atoms are held. Its cell has 64 atoms.", "method": "Plane-wave PAW DFT, with a dipole correction, a 3×3 k-mesh and 0.15 eV of Gaussian smearing, from which the energies are extrapolated to none. PBEsol (cutoff 420 eV) chose the structures. r²SCAN+rVV10 (450 eV) and RPBE (420 eV) relaxed those again wherever they give a value, with no wider search. Each of these has its own lattice constant, with r²SCAN+rVV10's c/a. In the DFT code each final energy had a search for lower electronic states with collinear spins, which doesn't try every magnetic order. There is no spin–orbit, zero-point or thermal term, and no vibrations were calculated. The free atom is in each method's lowest state, which needn't be the real atom's.", "search": "The learned potentials PET-MAD-S v1.6.0 and PET-OMat-S v1.0.0 (with D3) relaxed 236 random, grown and altered starts, and any that split or came within 4.3 Å of its periodic image was dropped. PBEsol at 420 eV on a 2×2 k-mesh shifted off Γ began to relax 12 of their low structures, and went on with 5, of which 2 had the full settings. A potential also chose some of the relaxations' steps, but every structure here ends on DFT's own forces (at most 0.06 eV/Å, or 0.08 in the other relaxed methods).", "definitions": "A cluster is heaped if an atom sits on top of others, or stands over 1.2 Å above one and clearly further from the slab, so an upright one counts. Any other is called flat, and can be tilted, puckered or even three-dimensional. Either may be a saddle. One under which a bond of the slab has parted counts apart, as reacted. Reactions, alloying and defects weren't searched for. But for their difference, the energies are of the lower of flat and heaped, and a positive binding is a gain.", "known_errors": "This method missed our own marks against measurements. In r²SCAN+rVV10, dimers' binding on metals had a median error of 47% (0.09 eV; always guessing the measured median gives 34%), too strong in 6 of 14, with the right sign in 10 of 11 changes over 0.1 eV. Lone atoms' binding, nearly all on metals, had a median error of 26% (0.53 eV; always guessing the measured median gives 15%), too strong in 21 of 26, with the right sign in 48 of 62 changes over 0.1 eV. Whether the flat cluster of six is the lower gave the observed wetting in 50 of 59 pairs, and wrongly said 'wets' in 9 and 'does not wet' in 0, while guessing that metals alone are wetted gets 50. No nitride, silica or passivated face was among these. A search of twice the effort from another seed, on 25 random pairs of this sort, ended over 0.1 eV lower for 8 of 129 structures and as much higher for 1 (by at most 1.2 eV, or 11% of that one's binding against free atoms). It found 6 forms that the first hadn't, and missed 3. With a denser mesh (and a metal one layer thicker) or a wider sheet, the binding per atom of 12 clusters of four against free atoms moved by at most 0.09 eV (2%). Heaped less flat moved by at most 0.11 eV (10% of its mean size), but for one case whose new search missed the lowest heap, by 2.0 eV.", "doubts": ["Some of these results are doubtful; see the notes after them."], "energies_eV": {"heaped less flat, for the whole cluster (positive if flat is lower)": {"PBEsol": 8.86, "r²SCAN+rVV10": 7.92, "RPBE": 8.08}, "binding per atom, against lone adatoms": {"PBEsol": -0.06, "r²SCAN+rVV10": 0.22, "RPBE": -0.06}, "binding of the last atom, against a lone adatom": {"PBEsol": -0.02, "r²SCAN+rVV10": 0.4, "RPBE": -0.01}, "energy per atom over the bulk metal": {"PBEsol": -0.13, "r²SCAN+rVV10": -0.01, "RPBE": -0.34}, "binding per atom, against free atoms": {"PBEsol": 7.9, "r²SCAN+rVV10": 6.68, "RPBE": 6.31}, "binding against two clusters, of 4 and 2 atoms": {"PBEsol": 0.05, "r²SCAN+rVV10": 0.42, "RPBE": 0.01}, "binding against two clusters, of 3 and 3 atoms": {"PBEsol": 0.05, "r²SCAN+rVV10": 0.49, "RPBE": 0.03}}, "agreement_on_the_sign": {"heaped less flat, for the whole cluster (positive if flat is lower)": "all 3 methods agree", "binding per atom, against lone adatoms": "the methods disagree"}, "structures_in_PBEsol": {"surface_cell_ang": [[11.6, 0.0], [5.8, 10.05]], "flat": {"shape": "planar", "raised_atoms": 0, "distances_between_neighbours_ang": [2.79, 2.79, 2.79, 2.96, 2.96, 2.96], "each_atom's_nearest_in_the_slab_ang": ["Ti 2.33, Ti 2.36, Ti 2.43", "Ti 2.33, Ti 2.36, Ti 2.43", "Ti 2.33, Ti 2.35, Ti 2.37", "Ti 2.33, Ti 2.35, Ti 2.37", "Ti 2.33, Ti 2.35, Ti 2.37", "Ti 2.33, Ti 2.36, Ti 2.43"], "heights_over_the_clean_slab's_highest_atom_but_H_ang": [1.67, 1.67, 1.58, 1.58, 1.58, 1.67], "largest_move_of_a_slab_atom_but_H_ang": 0.54, "atoms'_Hirshfeld_moments_muB": [0.0, 0.0, 0.0, 0.0, 0.0, 0.0], "moment_of_the_cell_muB": 11.2, "work_function_eV": 4.34, "binding_within_the_cluster_lifted_off_and_frozen_eV": 11.59, "binding_of_that_frozen_cluster_to_the_slab_eV": 35.82, "distance_to_its_periodic_image_ang": 5.3, "atoms_from_its_middle_ang": ["Ru 1.18 1.24 0.04", "Ru -1.66 0.40 0.04", "Ru 1.46 4.01 -0.04", "Ru 2.74 -3.28 -0.04", "Ru -4.21 -0.73 -0.04", "Ru 0.49 -1.64 0.04"], "nearest_slab_atoms_ang": ["Ti 1.53 2.51 -1.87", "Ti -2.94 0.07 -1.87", "Ti 1.41 -2.59 -1.87", "Ti 0.00 5.01 -1.56", "Ti 4.34 -2.51 -1.56", "Ti -4.34 -2.50 -1.55", "Ti -5.82 0.00 -1.60", "Ti 2.91 -5.04 -1.59", "Ti 2.91 5.03 -1.59", "Ti 0.00 0.00 -1.58", "Ti 2.76 -0.17 -1.13", "Ti -1.23 2.48 -1.13", "Ti -1.53 -2.31 -1.13", "Ti -4.36 2.38 -1.42"]}, "heaped": {"shape": "three-dimensional", "raised_atoms": 3, "distances_between_neighbours_ang": [2.35, 2.4, 2.41, 2.5, 2.52, 2.53, 2.54, 2.56, 2.57, 2.7, 2.71, 2.72], "each_atom's_nearest_in_the_slab_ang": ["Ti 3.64", "Ti 3.62", "Ti 2.30, Ti 2.47", "Ti 2.29, Ti 2.48", "Ti 3.48", "Ti 2.30, Ti 2.46, Ti 2.65"], "heights_over_the_clean_slab's_highest_atom_but_H_ang": [3.66, 3.64, 1.55, 1.56, 3.56, 1.58], "largest_move_of_a_slab_atom_but_H_ang": 0.35, "atoms'_Hirshfeld_moments_muB": [1.1, 1.1, 0.1, 0.1, 1.0, 0.1], "moment_of_the_cell_muB": 15.3, "work_function_eV": 4.17, "binding_within_the_cluster_lifted_off_and_frozen_eV": 24.03, "binding_of_that_frozen_cluster_to_the_slab_eV": 14.52, "distance_to_its_periodic_image_ang": 8.8, "atoms_from_its_middle_ang": ["Ru -1.34 0.02 1.07", "Ru 0.67 -1.18 1.05", "Ru 1.55 -0.08 -1.04", "Ru -0.76 1.35 -1.04", "Ru 0.73 1.23 0.97", "Ru -0.85 -1.34 -1.01"], "nearest_slab_atoms_ang": ["Ti -1.54 2.56 -2.82", "Ti 3.00 -0.05 -2.82", "Ti -1.52 -2.66 -2.78", "Ti -0.03 -0.05 -2.94", "Ti 1.35 2.35 -2.27", "Ti -2.79 -0.06 -2.26", "Ti 1.37 -2.44 -2.27"]}}, "lone_adatom": {"binding_against_the_free_atom_eV": {"PBEsol": 7.96, "r²SCAN+rVV10": 6.46, "RPBE": 6.37}, "in_PBEsol": {"each_atom's_nearest_in_the_slab_ang": ["Ti 2.32, Ti 2.32, Ti 2.32"], "heights_over_the_clean_slab's_highest_atom_but_H_ang": [1.54], "largest_move_of_a_slab_atom_but_H_ang": 0.17, "atoms'_Hirshfeld_moments_muB": [0.0], "moment_of_the_cell_muB": 13.4, "work_function_eV": 4.41}}, "free_atom's_unpaired_electrons": {"PBEsol": 4.0, "r²SCAN+rVV10": 4.0, "RPBE": 4.0}, "bulk_metal_cohesive_energy_eV": {"PBEsol": 7.77, "r²SCAN+rVV10": 6.67, "RPBE": 5.98}, "clean_slab_in_PBEsol": {"work_function_eV": 4.47}, "other_runs": "Those of the lone adatom, the clean slab and the other references are in this pair's record of two atoms, and each smaller cluster's in its own.", "notes_on_the_results": {"doubts": ["Under the lone adatom, the slab's own moment changed by -4 μB in PBEsol.", "With 5 Ru a learned potential gave a lower structure that came too near its periodic image, such as an endless chain, so a larger cell may hold a lower and longer shape.", "The program questioned the state or energy of the lone adatom in PBEsol (unconfirmed_state), the flat cluster of 5 in PBEsol (unconfirmed_state), the flat cluster in PBEsol (unconfirmed_state), the heaped cluster in PBEsol (unconfirmed_state) and the clean slab in PBEsol (unconfirmed_state).", "The clean slab is magnetic in PBEsol, r²SCAN+rVV10 and RPBE, which may be an artefact, and the energies there include whatever of that magnetism the metal quenches."]}, "run_times": ["search for a cluster's structures on the learned potential PET-MAD-S v1.6.0 (70 atoms): 1,283 s on 8 vCPUs (AMD EPYC).", "search for a cluster's structures on the learned potential PET-OMat-S v1.0.0 (70 atoms): 664 s on 8 vCPUs (AMD EPYC).", "PBEsol points of a first look at a cluster (first steps chosen on PET-MAD-S v1.6.0, corrected to them), in the DFT code, 7 runs (70 atoms): 251 to 680 s each on 8 vCPUs (AMD EPYC, Intel Xeon).", "PBEsol points of a first look at a cluster (first steps chosen on PET-OMat-S v1.0.0, corrected to them), in the DFT code, 5 runs (70 atoms): 250 to 622 s each on 8 vCPUs (AMD EPYC, Intel Xeon).", "PBEsol points that relax a cluster (first steps chosen on PET-MAD-S v1.6.0, corrected to them), in the DFT code, 3 runs (70 atoms): 345 to 751 s each on 8 vCPUs (AMD EPYC, Intel Xeon).", "PBEsol points that relax a cluster (first steps chosen on PET-OMat-S v1.0.0, corrected to them), in the DFT code (70 atoms): 104 s on 8 vCPUs (AMD EPYC).", "PBEsol points that relax a cluster, with the search for lower states (first steps chosen on PET-OMat-S v1.0.0, corrected to them), in the DFT code, 2 runs (70 atoms): 1,695 to 1,796 s each on 16 vCPUs (AMD EPYC, Intel Xeon).", "r²SCAN+rVV10 points that relax a cluster, with the search for lower states (first steps chosen on PET-OMat-S v1.0.0, corrected to them), in the DFT code, 2 runs (70 atoms): 1,442 to 1,799 s each on 16 vCPUs (Intel Xeon).", "RPBE points that relax a cluster, with the search for lower states (first steps chosen on PET-OMat-S v1.0.0, corrected to them), in the DFT code, 2 runs (70 atoms): 574 to 616 s each on 16 vCPUs (AMD EPYC, Intel Xeon).", "PBEsol single points of a cluster lifted off its slab, with the search for lower states, in the DFT code, 2 runs (6 atoms): 66 to 656 s each on 8 vCPUs (AMD EPYC, Intel Xeon)."]}